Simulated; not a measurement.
{"series": "Pairs of a vacancy of O with a defect on a site of Ga in β-Ga2O3, at the charge +1", "what_changes": "the partner", "about": "These values are gathered from the members' own records, and the series may have further members that aren't given here. A pair of members is compared in the methods that have both. The methods disagree on it if two put it in opposite orders, each by more than any stated margin, and it's otherwise too close to tell if one is within that margin. Signs are counted likewise. A percentage is null where the mean size is within the margin. Agreement between methods doesn't show that they're right.", "quantities": [{"quantity": "the relaxation volume with the Fermi level tied to the conduction band's edge, in Å³", "methods_and_checks": ["Plane-wave PAW DFT, from supercells' stresses, with each method on its own lattice. Against measurements, and as a share of their mean size, HSE06 missed the volumes of 12 dopants in Si, Ge, GaAs and diamond by 20% on average, the pressure shifts of 16 levels in Si, Ge, GaAs and InP by 19%, and the traceless dipoles of 6 defects in Si and diamond by 26%, with every clear sign right. Most of those levels' shifts are largely the band's own. No other host was checked, and so no oxide or nitride."], "members": [{"member": "Be on a site of Ga", "HSE06": 2.6, "DD-r²SCAN": 2.5, "r²SCAN": 2.2}, {"member": "Ca on a site of Ga", "HSE06": 17.2, "DD-r²SCAN": 16.0, "r²SCAN": 15.8}, {"member": "Ge on a site of Ga", "HSE06": 4.4, "DD-r²SCAN": 4.1, "r²SCAN": 4.1}, {"member": "Li on a site of Ga", "HSE06": 10.7, "DD-r²SCAN": 10.2, "r²SCAN": 9.8}, {"member": "Mg on a site of Ga", "HSE06": 14.6, "DD-r²SCAN": 14.0, "r²SCAN": 13.8}, {"member": "Sn on a site of Ga", "HSE06": 9.4, "DD-r²SCAN": 9.1, "r²SCAN": 9.1}, {"member": "Zn on a site of Ga", "HSE06": 11.8, "DD-r²SCAN": 11.3, "r²SCAN": 11.0}], "agreement": {"margin": 0.7, "all methods": {"on_each_member's_sign": {"agree": 7, "disagree": 0}, "on_each_pair's_order": {"agree": 20, "disagree": 0, "too_close_to_tell": 1}}, "DD-r²SCAN against HSE06": {"on_each_member's_sign": {"agree": 7, "disagree": 0}, "on_each_pair's_order": {"agree": 21, "disagree": 0}, "mean_difference": -0.5, "mean_absolute_difference_as_percent_of_the_mean_size": 5.0, "mean_absolute_difference_in_changes_between_members_as_percent_of_their_mean_size": 6.2}, "r²SCAN against HSE06": {"on_each_member's_sign": {"agree": 7, "disagree": 0}, "on_each_pair's_order": {"agree": 20, "disagree": 0, "too_close_to_tell": 1}, "mean_difference": -0.7, "mean_absolute_difference_as_percent_of_the_mean_size": 6.9, "mean_absolute_difference_in_changes_between_members_as_percent_of_their_mean_size": 7.4}}}]}